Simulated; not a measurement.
{"formula": "Hf3Po2", "space_group": "I4/mmm", "property": "Bader charges", "method": {"name": "r²SCAN+rVV10, with Bader's analysis of the density", "program": "our DFT code", "known_error": "In our tests on over 100 crystals, our DFT code's and VASP's mean charges of an element differed by 0.01 e in the median, and by about 0.3 e at most, in perchlorates, where our DFT code's match a calculation with all the electrons."}, "notes": ["Sites are numbered by element in the order of the structure's list, and are given only where an element's atoms differ by 0.05 e or more.", "A Bader charge is not an oxidation state: in a salt it's usually smaller, and in an alloy it also counts how the atoms share the space.", "Our own script averages the atoms' charges, and gives any maximum of the density on a bond between two like atoms of a non-metal or metalloid to those atoms.", "Electrons between the atoms, as in an electride, count as an atom's unless the density has a maximum there.", "The values leave out spin–orbit coupling.", "The remaining notes are on the crystal's structure and ground state.", "Nearly all the compounds of Po from which the hull is built are copies of like elements' compounds, so a missing competing phase is likelier than usual."], "values": {"mean_charges_e": {"Hf": 0.64, "Po": -0.96}, "charges_of_unlike_sites_e": {"Hf1": 0.59, "Hf2": 0.67}, "mean_basin_volumes_Å3": {"Hf": 19.6, "Po": 36.6}}, "structure": {"cell": {"a": 3.735, "c": 18.911}, "sites": [["Hf", "2a", 0, 0, 0], ["Hf", "4e", 0, 0, 0.4128], ["Po", "4e", 0, 0, 0.1654]], "relaxed_in": "r²SCAN+rVV10", "starting_structure": "a guess, made by putting other elements into another crystal's structure, with its cell estimated from like compounds, by learned potentials and a fit to DFT's volumes"}, "ground_state": {"method": "r²SCAN+rVV10", "program": "our DFT code", "energy_above_hull_meV_per_atom": 0, "magnetic_order": "none"}, "run_times": {"this_property": ["Our DFT code, r²SCAN+rVV10 single point with Bader charges (5 atoms, 675 k-points): 47 s on 4 vCPUs (Intel Xeon)."]}}